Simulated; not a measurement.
{"formula": "ScCmGe2O7", "space_group": "C2", "property": "magnetic ground state among collinear orders", "method": {"name": "r²SCAN", "program": "dft", "known_error": "On compounds of Ce, Yb and the actinides in our tests, it told rightly whether a magnet has a net moment or is an antiferromagnet in 29 of 41, and gave moments to 30 of 43 that have no magnetic order."}, "notes": ["The moments are spins alone, and a site's is that within a sphere whose radius is about 0.4 of its atom's shortest bond.", "The values with spin–orbit coupling rest on a further run, with no atom moved and the spins started along c. All the others leave it out.", "Nearly all the compounds of Cm from which the hull is built are copies of like elements' compounds, so a missing competing phase is likelier than usual.", "The gap in r²SCAN is typically 20 to 30% too narrow, by our tests.", "With spin–orbit coupling a gap in r²SCAN is usually too narrow, so it needn't be nearer the real one than the gap without."], "caution": "Some of these results are doubtful; see the notes after them.", "values": {"magnetic_order": "ferromagnetic", "kind_of_order_is_decided_in_this_method": false, "net_moment_μB_per_formula_unit": 7.0, "magnetisation_T": 0.55, "site_moments_μB": {"Cm": 6.37}, "with_spin_orbit": {"sizes_of_spin_moments_μB": {"Cm": 6.19}, "net_spin_moment_μB_per_formula_unit": 6.83}, "without_it_on_the_same_k_points": {"sizes_of_spin_moments_μB": {"Cm": 6.37}, "net_spin_moment_μB_per_formula_unit": 7.0}, "list_of_orders": [{"order": "spins opposed in all of the Cm–Cm pairs at 4.87 Å and none at 5.64 Å", "energy_meV_per_magnetic_atom": -0.1}, {"order": "spins opposed in all of the Cm–Cm pairs at 4.87 Å and half at 5.64 Å", "energy_meV_per_magnetic_atom": -0.1}, {"order": "spins opposed in none of the Cm–Cm pairs at 4.87 Å and all at 5.64 Å", "energy_meV_per_magnetic_atom": 0.0}, {"order": "spins opposed in all of the Cm–Cm pairs at 4.87 Å and all at 5.64 Å", "energy_meV_per_magnetic_atom": 0.0}, {"order": "parallel spins", "energy_meV_per_magnetic_atom": 0}]}, "structure": {"cell": {"a": 6.968, "b": 8.861, "c": 4.869, "beta": 100.6}, "sites": [["Sc", "2a", 0, 0, 0], ["Cm", "2a", 0, 0.3992, 0], ["Ge", "4c", 0.2255, 0.6829, 0.4196], ["O", "2b", 0, 0.6165, 0.5], ["O", "4c", 0.109, 0.1903, 0.2668], ["O", "4c", 0.2056, 0.8489, 0.2233], ["O", "4c", 0.2282, 0.0303, 0.7868]], "relaxed_in": "r²SCAN", "starting_structure": "a guess, made by putting other elements into another crystal's structure, with its cell estimated from like compounds, by learned potentials and a fit to DFT's volumes"}, "ground_state": {"method": "r²SCAN", "program": "dft", "energy_above_hull_meV_per_atom": 5}, "notes_on_the_results": {"notes": ["By their coarse meshes of k-points, the list's energies can be several meV off.", "The lowest orders that were compared lie within 1 meV per magnetic atom of each other, so in this method the crystal would order only below about 10 K, if at all, unless other pairs of spins couple more strongly.", "The magnetic order is undecided, since the lowest states are too close to rank with confidence. One of them has opposed spins and no net moment, and the values are for another.", "No state is clearly lower than this one, of those found from six collinear starts. The list's distances and energies, per Cm, are from rougher runs with fewer k-points, on the structure relaxed from parallel spins. With the full k-points, and relaxed only where that promised a gain, the best other state lies 0.1 meV per Cm lower. That is so slight that parallel spins are shown by convention. The gap depends on the order: in r²SCAN and on the same k-points, another state, with opposed spins and no net moment, has a gap that is 0.12 eV wider. In the rougher runs, an opposed order at 0.0 meV per Cm has a gap in r²SCAN that is 0.18 eV wider than parallel spins'. The list leaves out further states, from 0.0 up."]}}